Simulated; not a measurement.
{"series": "Paramagnetic pairs with F on a site of O in hafnon, HfSiO₄, at the charge -1", "what_changes": "its partner (a small v is a vacancy)", "about": "These values are gathered from the members' own records, and the series may have further members that aren't given here. A pair of members is compared in the methods that have both. The methods disagree on it if two put it in opposite orders, each by more than any stated margin, and it's otherwise too close to tell if one is within that margin. Signs are counted likewise. A percentage is null where the mean size is within the margin. Agreement between methods doesn't show that they're right.", "quantities": [{"quantity": "the principal hyperfine coupling of ¹⁷⁷Hf, for the shell and along the axis where it's largest in HSE06, in MHz", "methods_and_checks": ["These are calculated by DFT in VASP, in HSE06, a dielectric-dependent PBE0, r²SCAN and PBEsol, all at HSE06's static structure, with no spin–orbit coupling. Even in the hybrids, a small isotropic part can be off by tens of per cent or more for that reason, as each record's tests on radicals show. Each cell has one k-point. For the same spin density a coupling goes as 1/S. Against measured couplings, HSE06's median error in size was 7% for nuclei other than transition-metal guests' own, which passed our check, and 39% for those, which missed it: d³ and d⁵ ions were too small, and the d⁷ and d⁸ ions of Co, Ni and Cu too large."], "members": [{"member": "Al_Si, S = 1/2", "note": "never the lowest charge", "HSE06": -185.0, "DD-PBE0": -189.0, "r²SCAN": -161.0}, {"member": "B_Si, S = 1/2", "note": "never the lowest charge", "HSE06": 31.6, "DD-PBE0": 31.6, "r²SCAN": 28.9, "PBEsol": 33.6}, {"member": "H_i, S = 1/2", "note": "never the lowest charge", "HSE06": -61.7, "DD-PBE0": -65.4, "r²SCAN": -37.6}, {"member": "La_Hf, S = 1/2", "note": "never the lowest charge", "HSE06": 15.6, "DD-PBE0": 15.8, "r²SCAN": 13.6, "PBEsol": 15.9}, {"member": "N_O, S = 1/2", "note": "never the lowest charge", "HSE06": 34.4, "DD-PBE0": 34.7, "r²SCAN": 33.3, "PBEsol": 34.7}, {"member": "P_Si, S = 1/2", "note": "never the lowest charge", "HSE06": -5.09, "DD-PBE0": -5.1, "r²SCAN": -6.04, "PBEsol": -4.63}, {"member": "Ti_Hf, S = 1", "note": "the PAW file's error in its metal's a is large", "HSE06": 6.56, "DD-PBE0": 6.45, "r²SCAN": 6.88, "PBEsol": 9.44}, {"member": "Y_Hf, S = 1/2", "note": "never the lowest charge", "HSE06": 16.6, "DD-PBE0": 16.7, "r²SCAN": 14.5, "PBEsol": 16.9}]}, {"quantity": "the principal hyperfine coupling of ¹⁷O, for the shell and along the axis where it's largest in HSE06, in MHz", "methods_and_checks": ["These are calculated by DFT in VASP, in HSE06, a dielectric-dependent PBE0, r²SCAN and PBEsol, all at HSE06's static structure, with no spin–orbit coupling. Even in the hybrids, a small isotropic part can be off by tens of per cent or more for that reason, as each record's tests on radicals show. Each cell has one k-point. For the same spin density a coupling goes as 1/S. Against measured couplings, HSE06's median error in size was 7% for nuclei other than transition-metal guests' own, which passed our check, and 39% for those, which missed it: d³ and d⁵ ions were too small, and the d⁷ and d⁸ ions of Co, Ni and Cu too large."], "members": [{"member": "Al_Si, S = 1/2", "note": "never the lowest charge", "HSE06": 10.9, "DD-PBE0": 10.7, "r²SCAN": 4.74, "PBEsol": 8.36}, {"member": "B_Si, S = 1/2", "note": "never the lowest charge", "HSE06": -79.1, "DD-PBE0": -79.7, "r²SCAN": -79.8, "PBEsol": -73.1}, {"member": "H_i, S = 1/2", "note": "never the lowest charge", "HSE06": -10.4, "DD-PBE0": -10.3, "r²SCAN": -11.1, "PBEsol": -9.34}, {"member": "La_Hf, S = 1/2", "note": "never the lowest charge", "HSE06": -116.0, "DD-PBE0": -116.0, "r²SCAN": -116.0, "PBEsol": -111.0}, {"member": "N_O, S = 1/2", "note": "never the lowest charge", "HSE06": -104.0, "DD-PBE0": -104.0, "r²SCAN": -108.0, "PBEsol": -99.5}, {"member": "P_Si, S = 1/2", "note": "never the lowest charge", "HSE06": -163.0, "DD-PBE0": -164.0, "r²SCAN": -168.0, "PBEsol": -144.0}, {"member": "Ti_Hf, S = 1", "note": "the PAW file's error in its metal's a is large", "HSE06": 5.58, "DD-PBE0": 5.43, "r²SCAN": 2.78, "PBEsol": 6.83}, {"member": "Y_Hf, S = 1/2", "note": "never the lowest charge", "HSE06": -117.0, "DD-PBE0": -117.0, "r²SCAN": -117.0, "PBEsol": -113.0}], "agreement": {"margin": 1.0, "all methods": {"on_each_member's_sign": {"agree": 8, "disagree": 0}, "on_each_pair's_order": {"agree": 27, "disagree": 0, "too_close_to_tell": 1}}, "DD-PBE0 against HSE06": {"on_each_member's_sign": {"agree": 8, "disagree": 0}, "on_each_pair's_order": {"agree": 27, "disagree": 0, "too_close_to_tell": 1}, "mean_difference": -0.231, "mean_absolute_difference_as_percent_of_the_mean_size": 0.3, "mean_absolute_difference_in_changes_between_members_as_percent_of_their_mean_size": 0.5}, "r²SCAN against HSE06": {"on_each_member's_sign": {"agree": 8, "disagree": 0}, "on_each_pair's_order": {"agree": 27, "disagree": 0, "too_close_to_tell": 1}, "mean_difference": -2.42, "mean_absolute_difference_as_percent_of_the_mean_size": 3.2, "mean_absolute_difference_in_changes_between_members_as_percent_of_their_mean_size": 3.7}, "PBEsol against HSE06": {"on_each_member's_sign": {"agree": 8, "disagree": 0}, "on_each_pair's_order": {"agree": 27, "disagree": 0, "too_close_to_tell": 1}, "mean_difference": 4.78, "mean_absolute_difference_as_percent_of_the_mean_size": 7.2, "mean_absolute_difference_in_changes_between_members_as_percent_of_their_mean_size": 8.6}}}, {"quantity": "the principal hyperfine coupling of ²⁹Si, for the shell and along the axis where it's largest in HSE06, in MHz", "methods_and_checks": ["These are calculated by DFT in VASP, in HSE06, a dielectric-dependent PBE0, r²SCAN and PBEsol, all at HSE06's static structure, with no spin–orbit coupling. Even in the hybrids, a small isotropic part can be off by tens of per cent or more for that reason, as each record's tests on radicals show. Each cell has one k-point. For the same spin density a coupling goes as 1/S. Against measured couplings, HSE06's median error in size was 7% for nuclei other than transition-metal guests' own, which passed our check, and 39% for those, which missed it: d³ and d⁵ ions were too small, and the d⁷ and d⁸ ions of Co, Ni and Cu too large."], "members": [{"member": "Al_Si, S = 1/2", "note": "never the lowest charge", "HSE06": -2.78, "DD-PBE0": -2.57, "r²SCAN": -4.04, "PBEsol": -3.61}, {"member": "B_Si, S = 1/2", "note": "never the lowest charge", "HSE06": -157.0, "DD-PBE0": -156.0, "r²SCAN": -157.0, "PBEsol": -158.0}, {"member": "H_i, S = 1/2", "note": "never the lowest charge", "HSE06": -130.0, "DD-PBE0": -127.0, "r²SCAN": -139.0, "PBEsol": -139.0}, {"member": "La_Hf, S = 1/2", "note": "never the lowest charge", "HSE06": -699.0, "DD-PBE0": -701.0, "r²SCAN": -701.0, "PBEsol": -666.0}, {"member": "N_O, S = 1/2", "note": "never the lowest charge", "HSE06": -619.0, "DD-PBE0": -621.0, "r²SCAN": -632.0, "PBEsol": -588.0}, {"member": "P_Si, S = 1/2", "note": "never the lowest charge", "HSE06": -43.3, "DD-PBE0": -43.0, "r²SCAN": -44.4, "PBEsol": -46.5}, {"member": "Ti_Hf, S = 1", "note": "the PAW file's error in its metal's a is large", "HSE06": -4.1, "DD-PBE0": -4.04, "r²SCAN": -4.62, "PBEsol": -4.76}, {"member": "Y_Hf, S = 1/2", "note": "never the lowest charge", "HSE06": -707.0, "DD-PBE0": -709.0, "r²SCAN": -710.0, "PBEsol": -673.0}], "agreement": {"margin": 1.0, "all methods": {"on_each_member's_sign": {"agree": 8, "disagree": 0}, "on_each_pair's_order": {"agree": 27, "disagree": 0, "too_close_to_tell": 1}}, "DD-PBE0 against HSE06": {"on_each_member's_sign": {"agree": 8, "disagree": 0}, "on_each_pair's_order": {"agree": 28, "disagree": 0}, "mean_difference": -0.179, "mean_absolute_difference_as_percent_of_the_mean_size": 0.4, "mean_absolute_difference_in_changes_between_members_as_percent_of_their_mean_size": 0.6}, "r²SCAN against HSE06": {"on_each_member's_sign": {"agree": 8, "disagree": 0}, "on_each_pair's_order": {"agree": 27, "disagree": 0, "too_close_to_tell": 1}, "mean_difference": -3.74, "mean_absolute_difference_as_percent_of_the_mean_size": 1.3, "mean_absolute_difference_in_changes_between_members_as_percent_of_their_mean_size": 1.4}, "PBEsol against HSE06": {"on_each_member's_sign": {"agree": 8, "disagree": 0}, "on_each_pair's_order": {"agree": 28, "disagree": 0}, "mean_difference": 10.4, "mean_absolute_difference_as_percent_of_the_mean_size": 4.8, "mean_absolute_difference_in_changes_between_members_as_percent_of_their_mean_size": 5.7}}}]}